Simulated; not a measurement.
{"material": "I-42d CuBS₂(103) on P4₂/mnm SnO₂(101)", "family": "junctions of semiconductors and insulators", "design": {"substrate": "SnO2", "film": "CuBS2", "fit": 1}, "method": "One abrupt interface between two stoichiometric slabs in vacuum, at 0 K, with the film strained to the substrate. Each crystal was relaxed beforehand in r²SCAN+rVV10 in VASP. The learned potential PET-MAD ranked its faces and endings, and with D3 chose the arrangement, and but for a ferromagnet set the film's thinning and inner displacements and each slab's far face, which DFT holds as they are. r²SCAN+rVV10 in our DFT code (PAW, 480 eV, dipole correction) relaxed up to 6 Å on each side of the interface, and the same atoms of each slab alone, for up to three pairs of endings. The values are those of the pair with the highest work of separation less what its two cuts cost in the potential. Band edges are those of the unstrained bulk crystals in HSE06, plus any spin–orbit shift from r²SCAN in VASP, lined up by the atoms' potentials in each slab's middle, and followed to the interface along any field there.", "check_against_measurements": {"summary": "The valence offsets were compared with published measurements on 103 pairs, whatever face was measured, and the conduction offsets on 40, many of them derived from measured gaps. They were 0.91 and 0.93 eV off (root mean square). Half of the valence offsets were within 0.38 eV, but 19 missed by over 1 eV, and the worst by 3.9 eV. Sorted afterwards, those with a face that is said to be made neutral by a partly filled plane, or with a warning of a field, did no better than predicting no change, and those with a gap of over 6 eV were about 1.2 eV off. The work and the dipole are unchecked. About a fifth of the library was added after this comparison: most of its magnets, ordered alloys and semimetals, every crystal of over 24 atoms, and those with Pr, Nd or a noble gas.", "properties": {"valence offset": {"bar": "missed, with a mean error in a change of 0.92 eV, against a bar of 0.35 and 1.76 for predicting no change", "least_change_taken_as_resolved": "0.95 eV"}, "conduction offset": {"bar": "missed, with a mean error in a change of 0.70 eV, against a bar of 0.35 and 1.42 for predicting no change", "least_change_taken_as_resolved": "0.95 eV"}}}, "known_limit": "Where a line on other endings gives only their values, their warnings weren't printed. Such an ending may have a field, charge in its bands, next to no gap or rearranged atoms, as about half of those in a test of junctions did. Our DFT code often warns that a k-mesh, which is shifted off Γ, lacks the crystal's symmetry. For 107 bulk crystals with that warning, the HSE06 gaps were within 0.1 eV of VASP's. Its effect on the slabs is untested.", "warnings": ["Nothing tests whether the two crystals would react, or whether this interface could be grown. Other faces, endings or oxygen contents can give very different values."], "caution": "Some of these results are doubtful; see the notes after them.", "substrate": {"formula": "SnO2", "space_group": "P4_2/mnm", "lattice_lengths_A": [4.752, 4.752, 3.205], "face": "(101)", "cells_in_the_ending": 1, "outer_planes_before_relaxing": "O₂, Sn₂ at 0.8 Å, O₂ at 1.6 Å, O₂ at 2.7 Å", "hse06_gap_eV": 2.85, "spin_orbit_coupling_included": true, "bare_ionisation_energy_eV": 8.71, "bare_electron_affinity_eV": 5.85}, "film": {"formula": "CuBS2", "space_group": "I-42d", "lattice_lengths_A": [4.974, 4.974, 9.012], "face": "(103)", "cells_in_the_ending": 1, "outer_planes_before_relaxing": "Cu, S at 0.3 Å, CuS at 0.7 Å, B at 1.3 Å", "hse06_gap_eV": 2.74, "spin_orbit_coupling_included": true, "bare_ionisation_energy_eV": 6.0, "bare_electron_affinity_eV": 3.26}, "fit": "2 cells of CuBS₂(103) on 3 of SnO₂(101), with [010] along [010], in 81.7 Å² and 238 atoms; the film is strained by −1.4% and −4.5% in the plane and +2.6% along its normal", "values": {"valence_offset_eV": 1.92, "conduction_offset_eV": 1.81, "work_of_separation_J_per_m2": 0.79, "shortest_distance_across_A": 1.91, "interface_dipole_eV": -0.78, "alignment": "staggered (type II), with the lower conduction edge in SnO₂ and the higher valence edge in CuBS₂"}, "standard_errors": {}, "definitions": {"valence_offset_eV": "The film's valence edge less the substrate's.", "conduction_offset_eV": "The film's conduction edge less the substrate's.", "work_of_separation_J_per_m2": "The energy to part the interface into two relaxed slabs, with the film still strained.", "shortest_distance_across_A": "The shortest distance between an atom of the substrate and one of the film.", "interface_dipole_eV": "How far joining raises the film's levels against the substrate's, from where a common vacuum level puts them."}, "search": ["the learned potential PET-MAD, with D3's dispersion, relaxed 32 placings of 2 pairs of endings, and has a work of separation of 0.78 J/m² for this one", "SnO₂ ends, before relaxing and in one cell of its face, in O₂, Sn₂ at 0.8 Å, O₂ at 1.6 Å, O₂ at 2.7 Å", "CuBS₂ ends, before relaxing and in one cell of its face, in Cu, S at 0.3 Å, CuS at 0.7 Å, B at 1.3 Å"], "other_endings": ["in the same DFT with CuBS₂ ending in S, B at 0.5 Å, S at 0.8 Å, B at 1.1 Å, which ranks 0.04 J/m² behind: valence offset +1.87 eV, conduction offset +1.76 eV, dipole +0.05 eV and work of separation 0.76 J/m²"], "bonding": "shortest distance across 1.91 Å (Cu–O, the film's atom first); contacts within 1.17 times their covalent radii and 0.7 Å of both atoms' shortest: Cu–O 4.9 per nm² at 1.91–2.14 Å, Cu–Sn 1.2 per nm² at 2.76 Å, S–Sn 1.2 per nm² at 2.85 Å", "structure": {"cell_A": [[4.752, 0.0, 0.0], [0.0, 17.195, 0.0], [0.0, 0.0, 51.2]], "symbols": "O O Sn Sn O O O O Sn Sn O O O O Sn Sn O O O O Sn Sn O O O O Sn Sn O O O O Sn Sn O O O O Sn Sn O O O O Sn Sn O O O O Sn Sn O O O O Sn Sn O O O O Sn Sn O O O O Sn Sn O O O O Sn Sn O O O O Sn Sn O O O O Sn Sn O O O O Sn Sn O O O O Sn Sn O O O O Sn Sn O O O O Sn Sn O O O O Sn Sn O O O O Sn Sn O O S B S B S Cu S Cu S B S B S Cu S Cu S B S B S Cu S Cu S B S B S Cu S Cu S B S B S Cu S Cu S B S B S Cu S Cu S B S B S Cu S Cu S B S B S Cu S Cu S B S B S Cu S Cu S B S B S Cu S Cu S B S B S Cu S Cu S B S B S Cu S Cu S B S B S Cu S Cu S B S B S Cu S Cu", "substrate_atoms": 126, "positions_from_the_learned_potential_A": [[1.49, 3.85, 6.8], [0.88, 0.99, 6.8], [0.18, 5.09, 7.67], [2.19, 2.23, 7.67], [3.29, 0.51, 8.37], [3.84, 3.38, 8.38], [1.46, 2.03, 9.56], [0.92, 4.89, 9.56], [4.72, 3.22, 10.28], [2.41, 0.36, 10.28], [3.3, 4.43, 11.1], [3.82, 1.57, 11.1], [1.45, 0.23, 12.13], [0.92, 3.1, 12.13], [0.0, 1.44, 12.94], [2.38, 4.3, 12.94], [3.3, 2.64, 13.75], [3.83, 5.51, 13.75], [1.45, 4.17, 14.79], [0.92, 1.31, 14.79], [0.0, 5.38, 15.6], [2.38, 2.51, 15.6], [3.3, 0.85, 16.41], [3.83, 3.71, 16.41], [1.45, 2.38, 17.44], [0.92, 5.25, 17.44], [0.0, 3.58, 18.26], [2.38, 0.72, 18.26], [3.3, 4.79, 19.07], [3.83, 1.92, 19.07], [1.48, 0.6, 20.13], [0.89, 3.46, 20.12], [4.74, 1.79, 20.88], [2.32, 4.67, 20.91], [3.24, 2.98, 21.66], [3.87, 0.08, 21.6], [1.36, 4.49, 22.85], [0.8, 1.66, 22.8], [4.67, 17.08, 23.44], [2.39, 2.77, 23.48], [3.1, 1.04, 24.16], [3.67, 3.97, 24.46], [1.49, 9.58, 6.8], [0.88, 6.72, 6.8], [0.18, 10.82, 7.67], [2.19, 7.96, 7.67], [3.29, 6.24, 8.37], [3.84, 9.11, 8.38], [1.46, 7.76, 9.56], [0.92, 10.62, 9.56], [4.72, 8.95, 10.28], [2.41, 6.09, 10.28], [3.3, 10.16, 11.1], [3.82, 7.3, 11.1], [1.45, 5.96, 12.13], [0.92, 8.83, 12.13], [0.0, 7.17, 12.94], [2.38, 10.03, 12.94], [3.3, 8.37, 13.75], [3.83, 11.24, 13.75], [1.45, 9.9, 14.79], [0.92, 7.04, 14.79], [0.0, 11.11, 15.6], [2.38, 8.24, 15.6], [3.3, 6.58, 16.41], [3.83, 9.45, 16.41], [1.45, 8.11, 17.44], [0.92, 10.98, 17.44], [0.0, 9.32, 18.26], [2.38, 6.45, 18.26], [3.3, 10.52, 19.07], [3.83, 7.65, 19.07], [1.44, 6.32, 20.11], [0.89, 9.2, 20.14], [0.0, 7.51, 20.93], [2.39, 10.37, 20.89], [3.25, 8.68, 21.68], [3.78, 5.84, 21.71], [1.64, 10.33, 22.85], [0.88, 7.33, 22.83], [4.52, 5.65, 23.59], [2.48, 8.52, 23.57], [3.24, 6.93, 24.46], [4.16, 9.64, 24.18], [1.49, 15.31, 6.8], [0.88, 12.45, 6.8], [0.18, 16.56, 7.67], [2.19, 13.69, 7.67], [3.29, 11.98, 8.37], [3.84, 14.84, 8.38], [1.46, 13.49, 9.56], [0.92, 16.36, 9.56], [4.72, 14.68, 10.28], [2.41, 11.82, 10.28], [3.3, 15.9, 11.1], [3.82, 13.03, 11.1], [1.45, 11.7, 12.13], [0.92, 14.56, 12.13], [0.0, 12.9, 12.94], [2.38, 15.77, 12.94], [3.3, 14.1, 13.75], [3.83, 16.97, 13.75], [1.45, 15.64, 14.79], [0.92, 12.77, 14.79], [0.0, 16.84, 15.6], [2.38, 13.97, 15.6], [3.3, 12.31, 16.41], [3.83, 15.18, 16.41], [1.45, 13.84, 17.44], [0.92, 16.71, 17.44], [0.0, 15.05, 18.26], [2.38, 12.18, 18.26], [3.3, 16.25, 19.07], [3.83, 13.39, 19.07], [1.5, 12.06, 20.12], [0.94, 14.92, 20.1], [0.06, 13.26, 20.9], [2.37, 16.1, 20.9], [3.38, 14.48, 21.73], [3.91, 11.58, 21.63], [1.53, 15.96, 22.83], [1.02, 13.13, 22.82], [4.72, 11.43, 23.46], [2.62, 14.26, 23.61], [3.46, 12.63, 24.42], [3.87, 15.63, 24.53], [2.04, 11.86, 44.4], [1.32, 10.68, 43.34], [1.85, 8.88, 43.61], [3.56, 16.12, 42.55], [4.53, 14.54, 42.63], [3.17, 12.67, 42.65], [4.75, 11.07, 42.05], [3.18, 9.45, 41.85], [2.06, 16.23, 41.55], [0.94, 14.69, 41.09], [1.94, 13.11, 40.79], [0.9, 11.52, 40.42], [2.13, 10.11, 39.96], [3.32, 16.84, 39.82], [0.01, 15.2, 39.44], [3.27, 13.6, 39.09], [4.5, 11.77, 38.91], [3.32, 10.34, 38.45], [1.91, 0.12, 38.13], [0.95, 15.7, 37.81], [2.14, 14.29, 37.32], [0.92, 12.44, 37.17], [2.38, 10.82, 36.81], [0.91, 9.19, 36.45], [4.51, 15.95, 36.3], [3.32, 14.54, 35.81], [4.29, 12.92, 35.49], [3.32, 11.3, 35.17], [4.52, 9.89, 34.68], [0.92, 16.64, 34.53], [2.38, 15.02, 34.17], [0.91, 13.39, 33.81], [2.14, 11.55, 33.66], [0.94, 10.14, 33.18], [4.29, 17.12, 32.85], [3.32, 15.5, 32.53], [4.52, 14.09, 32.04], [3.29, 12.24, 31.9], [4.74, 10.63, 31.55], [3.29, 9.0, 31.18], [2.14, 15.75, 31.03], [0.93, 14.32, 30.56], [1.91, 12.72, 30.17], [0.87, 11.11, 29.88], [2.05, 9.65, 29.46], [3.38, 16.47, 29.33], [4.74, 14.78, 28.92], [3.06, 13.32, 28.23], [4.35, 11.38, 28.41], [3.14, 9.92, 27.93], [2.04, 16.86, 27.59], [1.24, 15.21, 27.62], [1.79, 13.99, 26.43], [1.05, 12.01, 26.88], [2.35, 10.36, 26.3], [0.63, 9.26, 25.59], [4.41, 3.26, 44.4], [3.7, 2.09, 43.34], [4.22, 0.29, 43.61], [1.19, 7.52, 42.55], [2.16, 5.95, 42.63], [0.79, 4.07, 42.65], [2.38, 2.47, 42.05], [0.81, 0.85, 41.85], [4.43, 7.64, 41.55], [3.32, 6.09, 41.09], [4.32, 4.52, 40.79], [3.28, 2.93, 40.42], [4.5, 1.51, 39.96], [0.94, 8.24, 39.82], [2.38, 6.6, 39.44], [0.89, 5.01, 39.09], [2.12, 3.17, 38.91], [0.94, 1.74, 38.45], [4.29, 8.72, 38.13], [3.32, 7.1, 37.81], [4.52, 5.69, 37.32], [3.29, 3.84, 37.17], [0.01, 2.22, 36.81], [3.29, 0.6, 36.45], [2.14, 7.35, 36.3], [0.94, 5.94, 35.81], [1.91, 4.32, 35.49], [0.95, 2.7, 35.17], [2.14, 1.29, 34.68], [3.29, 8.04, 34.53], [0.01, 6.42, 34.17], [3.29, 4.8, 33.81], [4.51, 2.95, 33.66], [3.32, 1.55, 33.18], [1.91, 8.52, 32.85], [0.95, 6.9, 32.53], [2.14, 5.49, 32.04], [0.92, 3.65, 31.9], [2.42, 2.05, 31.5], [0.95, 0.41, 31.2], [4.52, 7.16, 31.03], [3.34, 5.73, 30.57], [4.36, 4.14, 30.18], [3.39, 2.53, 29.82], [4.62, 1.12, 29.41], [0.85, 7.8, 29.17], [2.45, 6.22, 28.93], [0.97, 4.55, 28.42], [2.3, 2.77, 28.25], [1.04, 1.33, 27.88], [4.28, 8.39, 27.46], [3.78, 6.66, 27.68], [4.7, 5.5, 26.69], [3.79, 3.47, 26.5], [0.3, 1.65, 26.21], [3.26, 0.24, 25.93]], "relaxed_positions_A": [[1.49, 3.85, 6.8], [0.88, 0.99, 6.8], [0.18, 5.09, 7.67], [2.19, 2.23, 7.67], [3.29, 0.51, 8.37], [3.84, 3.38, 8.38], [1.46, 2.03, 9.56], [0.92, 4.89, 9.56], [4.72, 3.22, 10.28], [2.41, 0.36, 10.28], [3.3, 4.43, 11.1], [3.82, 1.57, 11.1], [1.45, 0.23, 12.13], [0.92, 3.1, 12.13], [0.0, 1.44, 12.94], [2.38, 4.3, 12.94], [3.3, 2.64, 13.75], [3.83, 5.51, 13.75], [1.45, 4.17, 14.79], [0.92, 1.31, 14.79], [0.0, 5.38, 15.6], [2.38, 2.51, 15.6], [3.3, 0.85, 16.41], [3.83, 3.71, 16.41], [1.45, 2.38, 17.44], [0.92, 5.25, 17.44], [0.0, 3.58, 18.26], [2.38, 0.72, 18.26], [3.3, 4.79, 19.07], [3.83, 1.92, 19.07], [1.47, 0.6, 20.12], [0.9, 3.47, 20.11], [4.74, 1.8, 20.88], [2.32, 4.68, 20.93], [3.24, 2.98, 21.65], [3.88, 0.08, 21.6], [1.36, 4.5, 22.84], [0.8, 1.69, 22.78], [4.68, 17.14, 23.45], [2.39, 2.77, 23.49], [3.08, 1.05, 24.16], [3.66, 3.99, 24.44], [1.49, 9.58, 6.8], [0.88, 6.72, 6.8], [0.18, 10.82, 7.67], [2.19, 7.96, 7.67], [3.29, 6.24, 8.37], [3.84, 9.11, 8.38], [1.46, 7.76, 9.56], [0.92, 10.62, 9.56], [4.72, 8.95, 10.28], [2.41, 6.09, 10.28], [3.3, 10.16, 11.1], [3.82, 7.3, 11.1], [1.45, 5.96, 12.13], [0.92, 8.83, 12.13], [0.0, 7.17, 12.94], [2.38, 10.03, 12.94], [3.3, 8.37, 13.75], [3.83, 11.24, 13.75], [1.45, 9.9, 14.79], [0.92, 7.04, 14.79], [0.0, 11.11, 15.6], [2.38, 8.24, 15.6], [3.3, 6.58, 16.41], [3.83, 9.45, 16.41], [1.45, 8.11, 17.44], [0.92, 10.98, 17.44], [0.0, 9.32, 18.26], [2.38, 6.45, 18.26], [3.3, 10.52, 19.07], [3.83, 7.65, 19.07], [1.43, 6.32, 20.1], [0.9, 9.2, 20.13], [0.0, 7.51, 20.94], [2.39, 10.38, 20.9], [3.24, 8.67, 21.66], [3.78, 5.85, 21.72], [1.65, 10.35, 22.83], [0.88, 7.35, 22.82], [4.53, 5.67, 23.62], [2.48, 8.54, 23.56], [3.22, 6.94, 24.46], [4.17, 9.63, 24.12], [1.49, 15.31, 6.8], [0.88, 12.45, 6.8], [0.18, 16.56, 7.67], [2.19, 13.69, 7.67], [3.29, 11.98, 8.37], [3.84, 14.84, 8.38], [1.46, 13.49, 9.56], [0.92, 16.36, 9.56], [4.72, 14.68, 10.28], [2.41, 11.82, 10.28], [3.3, 15.9, 11.1], [3.82, 13.03, 11.1], [1.45, 11.7, 12.13], [0.92, 14.56, 12.13], [0.0, 12.9, 12.94], [2.38, 15.77, 12.94], [3.3, 14.1, 13.75], [3.83, 16.97, 13.75], [1.45, 15.64, 14.79], [0.92, 12.77, 14.79], [0.0, 16.84, 15.6], [2.38, 13.97, 15.6], [3.3, 12.31, 16.41], [3.83, 15.18, 16.41], [1.45, 13.84, 17.44], [0.92, 16.71, 17.44], [0.0, 15.05, 18.26], [2.38, 12.18, 18.26], [3.3, 16.25, 19.07], [3.83, 13.39, 19.07], [1.49, 12.07, 20.11], [0.95, 14.92, 20.1], [0.06, 13.28, 20.91], [2.37, 16.11, 20.92], [3.38, 14.49, 21.75], [3.92, 11.58, 21.63], [1.51, 15.97, 22.84], [1.03, 13.14, 22.8], [4.74, 11.43, 23.46], [2.6, 14.28, 23.64], [3.48, 12.65, 24.4], [3.88, 15.64, 24.52], [2.03, 11.87, 44.37], [1.32, 10.69, 43.3], [1.84, 8.89, 43.58], [3.56, 16.13, 42.52], [4.53, 14.55, 42.6], [3.16, 12.68, 42.62], [4.75, 11.08, 42.01], [3.18, 9.46, 41.81], [2.05, 16.24, 41.51], [0.94, 14.7, 41.06], [1.94, 13.12, 40.76], [0.9, 11.53, 40.38], [2.12, 10.12, 39.93], [3.31, 16.85, 39.79], [0.01, 15.21, 39.41], [3.26, 13.61, 39.06], [4.5, 11.78, 38.88], [3.32, 10.35, 38.42], [1.91, 0.13, 38.1], [0.94, 15.7, 37.77], [2.14, 14.3, 37.29], [0.91, 12.45, 37.14], [2.38, 10.83, 36.78], [0.91, 9.2, 36.42], [4.51, 15.95, 36.27], [3.32, 14.55, 35.78], [4.29, 12.93, 35.46], [3.32, 11.31, 35.14], [4.51, 9.9, 34.65], [0.91, 16.65, 34.5], [2.38, 15.03, 34.14], [0.91, 13.4, 33.78], [2.14, 11.56, 33.63], [0.94, 10.15, 33.14], [4.29, 17.13, 32.82], [3.32, 15.51, 32.5], [4.51, 14.1, 32.01], [3.29, 12.25, 31.86], [4.73, 10.63, 31.51], [3.29, 9.0, 31.15], [2.13, 15.75, 30.99], [0.92, 14.32, 30.52], [1.91, 12.72, 30.13], [0.87, 11.1, 29.85], [2.04, 9.62, 29.44], [3.37, 16.46, 29.29], [4.74, 14.76, 28.87], [3.02, 13.31, 28.18], [4.34, 11.37, 28.39], [3.13, 9.9, 27.92], [2.06, 16.82, 27.54], [1.23, 15.2, 27.57], [1.76, 13.98, 26.35], [0.99, 11.98, 26.77], [2.38, 10.37, 26.26], [0.61, 9.33, 25.58], [4.41, 3.27, 44.37], [3.69, 2.09, 43.3], [4.22, 0.3, 43.58], [1.18, 7.53, 42.52], [2.15, 5.96, 42.6], [0.79, 4.08, 42.62], [2.37, 2.48, 42.01], [0.8, 0.86, 41.81], [4.43, 7.64, 41.51], [3.32, 6.1, 41.06], [4.31, 4.52, 40.76], [3.28, 2.93, 40.38], [4.5, 1.52, 39.93], [0.94, 8.25, 39.79], [2.38, 6.61, 39.41], [0.89, 5.02, 39.06], [2.12, 3.18, 38.88], [0.94, 1.75, 38.42], [4.29, 8.73, 38.1], [3.32, 7.11, 37.77], [4.51, 5.7, 37.29], [3.29, 3.85, 37.14], [0.0, 2.23, 36.78], [3.29, 0.6, 36.42], [2.14, 7.36, 36.27], [0.94, 5.95, 35.78], [1.91, 4.33, 35.46], [0.94, 2.71, 35.14], [2.14, 1.3, 34.65], [3.29, 8.05, 34.5], [0.0, 6.43, 34.14], [3.29, 4.8, 33.78], [4.51, 2.96, 33.63], [3.32, 1.55, 33.14], [1.91, 8.53, 32.82], [0.94, 6.91, 32.5], [2.14, 5.5, 32.01], [0.91, 3.65, 31.86], [2.42, 2.05, 31.47], [0.95, 0.41, 31.18], [4.52, 7.16, 30.98], [3.33, 5.73, 30.52], [4.36, 4.13, 30.14], [3.4, 2.51, 29.79], [4.62, 1.09, 29.38], [0.84, 7.77, 29.1], [2.46, 6.2, 28.87], [0.96, 4.5, 28.38], [2.31, 2.73, 28.2], [1.05, 1.3, 27.83], [4.27, 8.39, 27.42], [3.82, 6.65, 27.65], [4.74, 5.5, 26.63], [3.81, 3.46, 26.48], [0.3, 1.61, 26.17], [3.43, 0.0, 25.92]], "largest_force_eV_per_A": 0.022}, "notes_on_the_results": {"warnings": ["The slab of SnO₂ carries a field, by which its levels are put 0.16 eV lower at the interface than in its middle. The values are less sure for that.", "In the slab of CuBS₂, the elements' potentials have shifted from the bulk's by amounts that differ by 0.32 eV, and their mean places its edges."]}, "run_times": ["structure search with the learned potential PET-MAD and D3 (238 atoms): 595 s on 16 vCPUs (AMD EPYC).", "r²SCAN+rVV10 potentials and edges of a bulk crystal in our DFT code, 2 runs (6 to 8 atoms): 5 to 6 s each on 16 vCPUs (AMD EPYC, Intel Xeon).", "HSE06 band edges of a bulk crystal in our DFT code, 2 runs (6 to 8 atoms): 5 to 9 s each on 16 vCPUs (AMD EPYC).", "r²SCAN+rVV10 relaxation of a slab in our DFT code, 5 runs (112 to 238 atoms): 151 to 3,210 s each on 16 vCPUs (AMD EPYC, Intel Xeon).", "r²SCAN+rVV10 single point of a slab in our DFT code, 2 runs (238 atoms): 241 to 286 s each on 60 vCPUs (AMD EPYC).", "r²SCAN+rVV10 single point of a slab in our DFT code, 3 runs (112 to 126 atoms): 71 to 91 s each on 16 vCPUs (AMD EPYC, Intel Xeon)."]}